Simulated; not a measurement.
{"formula": "Ba2LuCmO6", "space_group": "Fm-3m", "property": "orbital make-up of the electronic states", "method": {"name": "r²SCAN, with Löwdin's projections of the states", "program": "our DFT code", "known_error": "In our tests on 61 crystals, our DFT code and VASP agreed within 0.05 eV on a centre and 1 point on a share nine times in ten, but another choice of orbitals often changes a share by 10 to 60% of itself, and typically moves a centre by 0.1 eV, or by 0.3 for an early metal's d and 0.7 for a metal's p."}, "notes": ["Our DFT code projects the states on free atoms' orbitals, made orthogonal by Löwdin's method, and our own script averages over energy, so counts and shares are approximate.", "A shell's centre is the mean energy of the middle 80% of its filled states, over all its element's atoms, and its marks are the means around their 10% and 90% points. Its count includes its share of the bonds, so a formally empty shell has one too.", "What a shell has below the lowest energy that is counted, as in the 2s bands of N, O and F, is left out, so its count can be short.", "Energies are from the Fermi level, and states are counted down to −12 eV, or −17 for Ba 5p. A shell may have gaps between its marks, so its centre is a mean and needn't be a level. Weight in a distant band can pull a mark far out, and the centre too.", "In reality the 5f states of Cm are much changed by spin–orbit coupling and by correlation, which are left out, so their figures are only a rough guide.", "Densities of states are of both spins, and are converged to about 5%, except beside narrow peaks and in dips. Those at the Fermi level are averaged over about 0.1 eV, so beside a steep edge they take in its tail.", "The rest of the states lies in shells that aren't named, such as most elements' outer s, or in no orbital, as between the atoms. Most metals' empty p shells aren't projected on, so their neighbours' counts and shares take in part of that weight.", "The empty d shell of Ba is projected on for the shares, and not for the counts.", "The d shells of Ba, Lu and Cm are wide enough to take in part of the neighbours' states, so their weight in the filled states and at the Fermi level can be too high.", "r²SCAN puts Lu's filled 4f levels too high, so their centre is too shallow.", "These states are calculated without spin–orbit coupling, which would split Ba 5p and Lu 4f.", "The remaining notes are on the crystal's structure and ground state.", "Nearly all the compounds of Cm from which the hull is built are copies of like elements' compounds, so a missing competing phase is likelier than usual.", "A partly filled 5f shell has several states in r²SCAN, and a calculation can end in one that is up to 0.1 eV per atom above the lowest, with another gap and another ranking of the magnetic orders.", "The ground state's moments on curium are the spins alone, without the orbital moments that spin–orbit coupling brings. The real moments on curium, and their order, may be quite different, or they may vanish.", "r²SCAN can choose the wrong magnetic order in a metal."], "caution": "The crystal's structure or ground state is in some doubt; see the notes after the results.", "values": {"filled_shells": {"Ba 5p": {"electrons_per_atom": 5.9, "centre_eV": -12.07, "lower_mark_eV": -12.2, "upper_mark_eV": -11.7}, "Lu 5d": {"electrons_per_atom": 1.3, "centre_eV": -3.38, "lower_mark_eV": -4.2, "upper_mark_eV": -2.1}, "Lu 4f": {"electrons_per_atom": 13.9, "centre_eV": -2.55, "lower_mark_eV": -3.1, "upper_mark_eV": -1.9}, "Cm 6d": {"electrons_per_atom": 1.5, "centre_eV": -3.57, "lower_mark_eV": -4.3, "upper_mark_eV": -2.6}, "Cm 5f": {"electrons_per_atom": 6.8, "centre_eV": -2.4, "lower_mark_eV": -3.5, "upper_mark_eV": -0.8}, "O 2p": {"electrons_per_atom": 4.9, "centre_eV": -2.72, "lower_mark_eV": -4.0, "upper_mark_eV": -1.3}}, "states_at_the_fermi_level_per_eV_per_atom": 0.31, "mean_states_per_eV_per_atom_in_ranges_from_the_fermi_level": {"−1.5 to 0 eV": 0.52, "−0.3 to 0 eV": 0.31, "0 to 0.3 eV": 0.3, "0 to 1.5 eV": 0.13}, "shares_at_the_fermi_level_percent": {"O 2p": 45, "Cm 5f": 45, "Lu 5d": 3, "Lu 4f": 1, "the rest": 5}, "states_at_the_fermi_level_per_eV_per_atom_of_its_element": {"Ba 5d": 0.003, "Lu 5d": 0.1, "Lu 4f": 0.036, "Cm 6d": 0.007, "Cm 5f": 1.4, "O 2p": 0.23}}, "structure": {"cell": {"a": 8.626}, "sites": [["Ba", "8c", 0.25, 0.25, 0.25], ["Lu", "4a", 0, 0, 0], ["Cm", "4b", 0.5, 0.5, 0.5], ["O", "24e", 0.251, 0, 0]], "relaxed_in": "r²SCAN", "starting_structure": "a guess, made by putting other elements into another crystal's structure, with its cell estimated from like compounds, by learned potentials and a fit to DFT's volumes"}, "ground_state": {"method": "r²SCAN", "program": "our DFT code", "energy_above_hull_meV_per_atom": 10, "magnetic_order": "ferromagnetic", "kind_of_order_is_decided_in_this_method": false}, "notes_on_the_results": {"notes": ["Within 1.5 eV of the Fermi level the density of states, per eV and atom and averaged over about 0.1 eV, is highest (1.81) at −1.30 eV. It stays above half of that from −1.58 to −1.12 eV, which reaches beyond those 1.5 eV. Within 1.5 eV of the Fermi level it is lowest (0.000) at the upper end of that range.", "The remaining notes are on the crystal's structure and ground state.", "The magnetic order is undecided, since the lowest states are too close to rank with confidence.", "r²SCAN puts the filled 5f levels of curium too high and the empty ones too low, which can close a gap, and then makes its magnetic order unreliable. Such salts are usually insulators, so the real crystal may well have a gap."]}, "run_times": {"this_property": ["Our DFT code, r²SCAN single point with density of states, 2 runs (10 atoms, 7×7×7 k-mesh, 13×13×13 k-mesh for the density of states, spin-polarised): 20 to 28 s each on 16 vCPUs (Intel Xeon).", "Of these, the runs added for the analysis of the shells (methods run: r²SCAN) used 5.3 vCPU-minutes.", "Of these, the runs added for the analysis of the Fermi level (methods run: r²SCAN) used 7.5 vCPU-minutes.", "A calculation may also rest on runs that weren't added for it."]}}